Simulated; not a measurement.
{"material": "Fm-3m Rb₂Te(110) on Ia-3d Y₃Al₅O₁₂(110)", "family": "junctions of semiconductors and insulators", "design": {"substrate": "Y3Al5O12", "film": "Rb2Te", "fit": 1}, "method": "One abrupt interface between two stoichiometric slabs in vacuum, at 0 K, with the film strained to the substrate. Indices are on the axes of each space group's standard setting. Each crystal was relaxed beforehand in r²SCAN+rVV10 in VASP. The learned potential PET-MAD ranked its faces and endings, and with D3 chose the arrangement, and but for magnetic metals and some other magnets set the film's thinning and inner displacements and each slab's far face, which DFT holds as they are. r²SCAN+rVV10 in our DFT code (PAW, 480 eV, dipole correction) relaxed up to 6 Å on each side of the interface, and the same atoms of each slab alone, for up to three pairs of endings. The values are those of the pair with the highest work of separation less the cost of its two cuts, which is the potential's less what the bare slabs gain in DFT. That pair's bare substrate is then looked up in a table, made once beforehand, of the slabs that this library's calculations relaxed for the same cut of that face. The lowest in the same cell and on the same k-mesh is taken, unless one on another mesh, or in a smaller cell that tiles this one, is clearly lower. Any with more paired anions is passed over. The table's slab is run as it stands, in this cell and on this k-mesh, and here it's 0.26 J/m² lower than the search's own. So the work of separation, the substrate's bare levels and the dipole are that slab's. The bare film is the search's own, and may not be its lowest. The field that carries the joined cell's band edges to the interface is still fitted with the search's own slab. Band edges are those of the unstrained bulk crystals in HSE06, plus any spin–orbit shift, lined up by the atoms' potentials in each slab's middle, and followed to the interface along any field there. The spin–orbit shifts of Y₃Al₅O₁₂ and Rb₂Te are from r²SCAN in VASP.", "check_against_measurements": {"summary": "The valence offsets were compared with published measurements on 103 pairs, whatever face was measured, and the conduction offsets on 40, many of them derived from measured gaps. They were 0.91 and 0.93 eV off (root mean square). Half of the valence offsets were within 0.38 eV, but 19 missed by over 1 eV, and the worst by 3.9 eV. Sorted afterwards, those with a face that is said to be made neutral by a partly filled plane, or with a warning of a field, did no better than predicting no change, and those with a gap of over 6 eV were about 1.2 eV off. The work and the dipole are unchecked. About a fifth of the library was added after this comparison: most of its magnets, ordered alloys and semimetals, every crystal of over 24 atoms, and those with Pr, Nd or a noble gas.", "properties": {"valence offset": {"bar": "missed, with a mean error in a change of 0.92 eV, against a bar of 0.35 and 1.76 for predicting no change", "least_change_taken_as_resolved": "0.95 eV"}, "conduction offset": {"bar": "missed, with a mean error in a change of 0.70 eV, against a bar of 0.35 and 1.42 for predicting no change", "least_change_taken_as_resolved": "0.95 eV"}}}, "known_limit": "Our DFT code often warns that a k-mesh, which is shifted off Γ, lacks the crystal's symmetry. For 107 bulk crystals with that warning, the HSE06 gaps were within 0.1 eV of VASP's. Its effect on the slabs is untested.", "warnings": ["Only those faces of Y₃Al₅O₁₂ that have small cells were tried, so it may have one of lower energy.", "Nothing tests how far the two crystals would react in time, or whether this interface could be grown. Other faces, endings or oxygen contents can give very different values."], "caution": "Some of these results are doubtful; see the notes after them.", "substrate": {"formula": "Y3Al5O12", "space_group": "Ia-3d", "lattice_lengths_A": [11.98, 11.98, 11.98], "face": "(110)", "cells_in_the_ending": 1, "outer_planes_before_relaxing": "O, YAl at 0.4 Å, O₃ at 1.0 Å, Y₂Al₂O₄ at 1.6 Å (the cut goes through a plane of O₄, and leaves it partly filled, with O)", "on_the_relaxed_bare_face": "each element's outermost atom lies at a depth of 0.0 Å for O, 0.6 Å for Y and 0.7 Å for Al", "hse06_gap_eV": 6.25, "r2scan_rvv10_gap_without_spin_orbit_coupling_eV": 5.06, "spin_orbit_coupling_included": true, "bare_ionisation_energy_eV": 7.45, "bare_electron_affinity_eV": 1.2}, "film": {"formula": "Rb2Te", "space_group": "Fm-3m", "lattice_lengths_A": [8.488, 8.488, 8.488], "face": "(110)", "cells_in_the_ending": 1, "outer_planes_before_relaxing": "Rb₂Te, Rb₂Te at 3.0 Å", "on_the_relaxed_bare_face": "each element's outermost atom lies at a depth of 0.0 Å for Rb and 0.1 Å for Te", "note": "The lattice lengths are the unstrained crystal's, and the bare levels the strained film's.", "hse06_gap_eV": 2.52, "r2scan_rvv10_gap_without_spin_orbit_coupling_eV": 2.21, "spin_orbit_coupling_included": true, "bare_ionisation_energy_eV": 4.17, "bare_electron_affinity_eV": 1.65}, "fit": "2 cells of Rb₂Te(110) on 1 of Y₃Al₅O₁₂(110), with [1-12] along [1-1-1], in 101.5 Å² and 236 atoms; the film is strained by −0.2% and −0.2% in the plane and +0.2% along its normal", "values": {"valence_offset_eV": 2.43, "conduction_offset_eV": -1.29, "work_of_separation_J_per_m2": 0.77, "shortest_distance_across_A": 2.61, "interface_dipole_eV": -0.85, "alignment": "straddling (type I), with the lower conduction edge in Rb₂Te and the higher valence edge in Rb₂Te"}, "standard_errors": {}, "definitions": {"valence_offset_eV": "The film's valence edge less the substrate's.", "conduction_offset_eV": "The film's conduction edge less the substrate's.", "work_of_separation_J_per_m2": "The energy to part the interface into two relaxed slabs, with the film still strained.", "shortest_distance_across_A": "The shortest distance between an atom of the substrate and one of the film.", "interface_dipole_eV": "How far joining raises the film's levels against the substrate's, from where a common vacuum level puts them."}, "search": ["the learned potential PET-MAD, with D3's dispersion, relaxed 32 placings, and has a work of separation of 1.06 J/m² for this one, against its own bare slabs", "Y₃Al₅O₁₂ ends, before relaxing and in one cell of its face, in O, YAl at 0.4 Å, O₃ at 1.0 Å, Y₂Al₂O₄ at 1.6 Å (the cut goes through a plane of O₄, and leaves it partly filled, with O)", "Rb₂Te ends, before relaxing and in one cell of its face, in Rb₂Te, Rb₂Te at 3.0 Å"], "other_endings": [], "bonding": "shortest distance across 2.61 Å (Rb–O, the film's atom first); contacts within 1.17 times their covalent radii and 0.7 Å of both atoms' shortest: Rb–O 5.9 per nm² at 2.61–2.99 Å, Te–Al 1.0 per nm² at 2.66 Å, Te–Y 2.0 per nm² at 3.03–3.61 Å", "structure": {"cell_A": [[10.375, 0.0, 0.0], [-3.458, 9.782, 0.0], [0.0, 0.0, 51.84]], "symbols": "O Y Al O O O Y Y Al Al O O O O O O O O Al Al Al Al O O O O O O O O Y Y Al Al O O O O Y Y Al Al O O O O Y Y Al Al O O O O O O O O Al Al Al Al O O O O O O O O Y Y Al Al O O O O Y Y Al Al O O O O Y Y Al Al O O O O O O O O Al Al Al Al O O O O O O O O Y Y Al Al O O O O Y Y Al Al O O O O Y Y Al Al O O O O O O O O Al Al Al Al O O O O O O O O Y Y Al Al O O O O Y Y Al Al O O O O Y Y Al Al O O O O O O O O Al Al Al Al O O O O O O O O Y Y Al Al O O O Y Al O Rb Rb Te Rb Rb Te Rb Rb Te Rb Rb Te Rb Rb Te Rb Rb Te Rb Rb Te Rb Rb Te Rb Rb Te Rb Rb Te Rb Rb Te Rb Rb Te", "substrate_atoms": 200, "positions_from_the_learned_potential_A": [[2.89, 2.3, 6.76], [6.27, 4.74, 7.12], [4.39, 2.21, 7.53], [6.03, 1.92, 6.86], [2.37, 5.06, 7.54], [-0.4, 4.88, 7.47], [1.13, 3.18, 7.63], [0.95, 6.58, 7.96], [4.17, 7.96, 8.16], [7.53, 1.71, 7.85], [9.15, 1.07, 7.76], [2.61, 8.51, 7.87], [7.46, 6.0, 8.21], [4.8, 3.78, 8.29], [4.73, 6.34, 8.1], [7.62, 3.45, 8.3], [0.26, 8.62, 8.83], [1.24, 1.22, 8.84], [10.16, 0.24, 9.05], [-1.57, 4.86, 8.89], [3.47, 4.93, 8.97], [1.76, 9.61, 9.09], [6.73, 1.01, 9.31], [5.3, 8.72, 9.22], [2.34, 3.56, 9.66], [-0.52, 6.25, 9.72], [-0.54, 3.62, 9.85], [2.37, 6.26, 9.82], [-2.57, 8.49, 9.91], [4.19, 1.4, 9.32], [6.21, 6.73, 9.95], [6.19, 3.14, 10.11], [2.49, 1.82, 9.88], [-0.86, 7.96, 9.98], [4.67, 4.9, 10.53], [7.5, 4.93, 10.56], [2.14, 9.02, 10.78], [9.82, 0.8, 10.76], [0.88, 4.87, 11.07], [7.76, 0.02, 11.2], [2.6, 7.35, 11.17], [9.49, 2.49, 11.12], [4.29, 7.56, 11.58], [7.8, 2.3, 11.59], [-0.49, 8.42, 11.7], [2.28, 1.38, 11.61], [4.28, 0.58, 12.21], [-2.61, 9.16, 12.13], [7.79, 5.51, 12.18], [4.31, 4.3, 12.14], [5.27, 2.79, 12.17], [6.8, 6.98, 12.2], [0.14, 3.12, 12.4], [1.59, 6.66, 12.4], [-0.89, 5.78, 12.55], [2.62, 4.0, 12.55], [5.65, 9.19, 13.07], [6.45, 0.59, 13.07], [6.92, 2.45, 13.24], [1.73, 2.45, 13.24], [5.19, 7.34, 13.24], [-0.0, 7.34, 13.24], [4.72, 5.48, 13.4], [7.38, 4.3, 13.4], [0.89, 8.89, 13.92], [0.84, 0.89, 13.92], [3.32, 1.77, 14.07], [-1.59, 8.01, 14.07], [8.51, 2.06, 14.24], [3.6, 7.72, 14.24], [-0.86, 4.28, 14.29], [2.59, 5.5, 14.29], [2.59, 9.17, 14.29], [9.51, 0.61, 14.29], [0.47, 6.26, 14.76], [1.26, 3.52, 14.76], [6.08, 7.16, 14.92], [6.02, 2.62, 14.92], [2.59, -0.0, 15.35], [6.05, 4.89, 15.35], [7.78, 7.34, 15.35], [4.32, 2.45, 15.35], [8.18, 5.67, 15.78], [3.92, 4.11, 15.78], [9.21, 0.08, 15.95], [2.9, 9.7, 15.95], [4.32, 7.95, 16.41], [7.78, 1.83, 16.41], [0.86, 3.06, 16.41], [0.86, 6.72, 16.41], [2.57, 6.26, 16.47], [-0.84, 3.52, 16.47], [4.02, 1.28, 16.64], [-2.29, 8.51, 16.64], [1.17, 1.36, 16.78], [0.56, 8.42, 16.78], [7.05, 3.83, 17.3], [5.05, 5.95, 17.3], [3.46, 4.89, 17.47], [5.19, -0.0, 17.47], [0.0, 0.0, 17.47], [-1.73, 4.89, 17.47], [-0.14, 5.95, 17.64], [1.87, 3.83, 17.64], [5.75, 8.42, 18.16], [6.35, 1.36, 18.16], [2.9, 8.51, 18.3], [9.21, 1.28, 18.3], [4.35, 3.52, 18.47], [7.75, 6.26, 18.47], [2.59, 1.83, 18.53], [-0.86, 7.95, 18.53], [6.05, 6.72, 18.53], [6.05, 3.06, 18.53], [-2.29, 9.7, 18.99], [4.02, 0.08, 18.99], [-1.26, 4.11, 19.16], [2.99, 5.67, 19.16], [4.32, 9.78, 19.59], [0.86, 4.89, 19.59], [-0.86, 2.45, 19.59], [2.59, 7.34, 19.59], [0.84, 2.62, 20.02], [0.89, 7.16, 20.02], [6.45, 3.52, 20.19], [5.65, 6.26, 20.19], [7.78, 5.5, 20.65], [4.32, 4.28, 20.65], [4.32, 0.61, 20.65], [-2.59, 9.17, 20.65], [-1.59, 7.72, 20.71], [3.32, 2.06, 20.71], [3.6, 8.01, 20.87], [8.51, 1.77, 20.87], [6.02, 0.89, 21.02], [6.08, 8.89, 21.02], [2.2, 4.3, 21.54], [-0.47, 5.48, 21.54], [-0.0, 7.34, 21.71], [5.19, 7.34, 21.71], [1.73, 2.45, 21.71], [6.92, 2.45, 21.71], [1.26, 0.59, 21.87], [0.47, 9.19, 21.87], [7.83, 4.0, 22.4], [4.29, 5.78, 22.39], [6.76, 6.64, 22.54], [5.33, 3.16, 22.53], [1.62, 6.96, 22.77], [0.14, 2.82, 22.75], [2.61, 9.13, 22.74], [9.51, 0.64, 22.79], [-0.83, 4.3, 22.8], [2.59, 5.49, 22.78], [7.37, 1.38, 23.21], [4.71, 8.39, 23.26], [2.61, 2.26, 23.39], [-0.95, 7.57, 23.29], [6.1, 4.87, 23.84], [2.58, 0.0, 23.71], [4.29, 2.51, 23.79], [-2.61, 7.4, 23.72], [4.67, 0.83, 24.16], [-2.97, 9.03, 24.29], [2.37, 4.87, 24.41], [-0.51, 4.82, 24.46], [0.88, 3.11, 25.01], [1.11, 6.64, 25.12], [4.33, 7.88, 24.92], [7.77, 1.88, 24.85], [9.44, 1.34, 24.97], [2.64, 8.5, 25.01], [7.73, 6.48, 25.22], [4.7, 3.55, 25.14], [4.85, 6.22, 25.22], [7.5, 3.58, 25.21], [0.02, 8.7, 25.65], [1.61, 1.02, 25.86], [10.37, 0.01, 26.04], [-1.6, 4.88, 26.06], [3.54, 4.88, 26.09], [5.07, 0.08, 25.73], [6.69, 1.08, 26.04], [5.29, 8.68, 26.17], [2.5, 3.41, 26.67], [-0.52, 6.29, 26.66], [-0.54, 3.57, 26.78], [2.52, 6.25, 26.63], [-2.65, 8.43, 27.11], [4.39, 1.08, 27.13], [6.08, 6.6, 27.11], [6.19, 3.24, 27.04], [2.87, 1.77, 26.76], [-1.39, 7.7, 26.22], [4.78, 4.8, 27.5], [7.48, 5.01, 27.36], [9.79, 0.84, 27.63], [7.77, 0.12, 27.72], [9.46, 2.52, 28.1], [7.71, 2.2, 28.46], [1.89, 9.44, 45.07], [2.12, 1.95, 45.08], [-1.45, 8.14, 44.94], [-3.18, 9.36, 42.05], [0.29, 6.91, 42.05], [0.28, 3.25, 42.17], [2.02, 9.35, 39.09], [2.02, 2.02, 39.09], [-1.44, 8.13, 39.09], [-3.17, 9.35, 36.09], [0.29, 6.91, 36.09], [0.29, 3.24, 36.09], [2.01, 9.09, 32.97], [2.13, 1.91, 33.26], [-1.37, 8.13, 33.11], [-2.42, 9.22, 29.72], [1.03, 6.11, 28.8], [0.5, 2.96, 30.28], [-1.56, 4.55, 45.07], [5.58, 6.84, 45.08], [5.46, 3.25, 44.94], [3.73, 4.47, 42.05], [7.21, 2.01, 42.05], [3.74, 8.14, 42.17], [-1.44, 4.46, 39.09], [5.47, 6.91, 39.09], [5.47, 3.24, 39.09], [3.74, 4.46, 36.09], [7.2, 2.02, 36.09], [3.74, 8.13, 36.09], [-1.29, 4.6, 33.06], [5.66, 6.82, 33.19], [5.49, 3.2, 33.15], [3.88, 4.26, 29.99], [7.81, 1.6, 31.16], [4.39, 7.89, 29.97]], "relaxed_positions_A": [[2.89, 2.3, 6.76], [6.27, 4.74, 7.12], [4.39, 2.21, 7.53], [6.03, 1.92, 6.86], [2.37, 5.06, 7.54], [-0.4, 4.88, 7.47], [1.13, 3.18, 7.63], [0.95, 6.58, 7.96], [4.17, 7.96, 8.16], [7.53, 1.71, 7.85], [9.15, 1.07, 7.76], [2.61, 8.51, 7.87], [7.46, 6.0, 8.21], [4.8, 3.78, 8.29], [4.73, 6.34, 8.1], [7.62, 3.45, 8.3], [0.26, 8.62, 8.83], [1.24, 1.22, 8.84], [10.16, 0.24, 9.05], [-1.57, 4.86, 8.89], [3.47, 4.93, 8.97], [1.76, 9.61, 9.09], [6.73, 1.01, 9.31], [5.3, 8.72, 9.22], [2.34, 3.56, 9.66], [-0.52, 6.25, 9.72], [-0.54, 3.62, 9.85], [2.37, 6.26, 9.82], [-2.57, 8.49, 9.91], [4.19, 1.4, 9.32], [6.21, 6.73, 9.95], [6.19, 3.14, 10.11], [2.49, 1.82, 9.88], [-0.86, 7.96, 9.98], [4.67, 4.9, 10.53], [7.5, 4.93, 10.56], [2.14, 9.02, 10.78], [9.82, 0.8, 10.76], [0.88, 4.87, 11.07], [7.76, 0.02, 11.2], [2.6, 7.35, 11.17], [9.49, 2.49, 11.12], [4.29, 7.56, 11.58], [7.8, 2.3, 11.59], [-0.49, 8.42, 11.7], [2.28, 1.38, 11.61], [4.28, 0.58, 12.21], [-2.61, 9.16, 12.13], [7.79, 5.51, 12.18], [4.31, 4.3, 12.14], [5.27, 2.79, 12.17], [6.8, 6.98, 12.2], [0.14, 3.12, 12.4], [1.59, 6.66, 12.4], [-0.89, 5.78, 12.55], [2.62, 4.0, 12.55], [5.65, 9.19, 13.07], [6.45, 0.59, 13.07], [6.92, 2.45, 13.24], [1.73, 2.45, 13.24], [5.19, 7.34, 13.24], [0.0, 7.34, 13.24], [4.72, 5.48, 13.4], [7.38, 4.3, 13.4], [0.89, 8.89, 13.92], [0.84, 0.89, 13.92], [3.32, 1.77, 14.07], [-1.59, 8.01, 14.07], [8.51, 2.06, 14.24], [3.6, 7.72, 14.24], [-0.86, 4.28, 14.29], [2.59, 5.5, 14.29], [2.59, 9.17, 14.29], [9.51, 0.61, 14.29], [0.47, 6.26, 14.76], [1.26, 3.52, 14.76], [6.08, 7.16, 14.92], [6.02, 2.62, 14.92], [2.59, 0.0, 15.35], [6.05, 4.89, 15.35], [7.78, 7.34, 15.35], [4.32, 2.45, 15.35], [8.18, 5.67, 15.78], [3.92, 4.11, 15.78], [9.21, 0.08, 15.95], [2.9, 9.7, 15.95], [4.32, 7.95, 16.41], [7.78, 1.83, 16.41], [0.86, 3.06, 16.41], [0.86, 6.72, 16.41], [2.57, 6.26, 16.47], [-0.84, 3.52, 16.47], [4.02, 1.28, 16.64], [-2.29, 8.51, 16.64], [1.17, 1.36, 16.78], [0.56, 8.42, 16.78], [7.05, 3.83, 17.3], [5.05, 5.95, 17.3], [3.46, 4.89, 17.47], [5.19, 0.0, 17.47], [0.0, 0.0, 17.47], [-1.73, 4.89, 17.47], [-0.14, 5.95, 17.64], [1.87, 3.83, 17.64], [5.75, 8.42, 18.16], [6.35, 1.36, 18.16], [2.9, 8.51, 18.3], [9.21, 1.28, 18.3], [4.35, 3.52, 18.47], [7.75, 6.26, 18.47], [2.59, 1.83, 18.53], [-0.86, 7.95, 18.53], [6.05, 6.72, 18.53], [6.05, 3.06, 18.53], [-2.29, 9.7, 18.99], [4.02, 0.08, 18.99], [-1.26, 4.11, 19.16], [2.99, 5.67, 19.16], [4.32, 9.78, 19.59], [0.86, 4.89, 19.59], [-0.86, 2.45, 19.59], [2.59, 7.34, 19.59], [0.84, 2.62, 20.02], [0.89, 7.16, 20.02], [6.45, 3.52, 20.19], [5.65, 6.26, 20.19], [7.78, 5.5, 20.65], [4.32, 4.28, 20.65], [4.32, 0.61, 20.65], [-2.59, 9.17, 20.65], [-1.59, 7.72, 20.71], [3.32, 2.06, 20.71], [3.6, 8.01, 20.87], [8.51, 1.77, 20.87], [6.02, 0.89, 21.02], [6.08, 8.89, 21.02], [2.2, 4.3, 21.54], [-0.47, 5.48, 21.54], [0.0, 7.34, 21.71], [5.19, 7.34, 21.71], [1.73, 2.45, 21.71], [6.92, 2.45, 21.71], [1.26, 0.59, 21.87], [0.47, 9.19, 21.87], [7.83, 4.0, 22.41], [4.29, 5.78, 22.39], [6.76, 6.64, 22.54], [5.33, 3.16, 22.53], [1.62, 6.96, 22.77], [0.14, 2.82, 22.75], [2.61, 9.13, 22.74], [9.51, 0.65, 22.79], [-0.83, 4.3, 22.8], [2.59, 5.49, 22.78], [7.37, 1.38, 23.22], [4.71, 8.39, 23.26], [2.61, 2.27, 23.39], [-0.95, 7.56, 23.29], [6.1, 4.87, 23.84], [2.59, 0.0, 23.7], [4.29, 2.52, 23.79], [-2.61, 7.4, 23.72], [4.67, 0.83, 24.17], [-2.97, 9.03, 24.3], [2.37, 4.87, 24.41], [-0.51, 4.82, 24.46], [0.89, 3.11, 25.02], [1.11, 6.64, 25.13], [4.33, 7.89, 24.93], [7.77, 1.88, 24.85], [9.44, 1.33, 24.97], [2.64, 8.5, 25.03], [7.73, 6.47, 25.21], [4.71, 3.56, 25.14], [4.84, 6.22, 25.22], [7.51, 3.58, 25.21], [0.02, 8.71, 25.65], [1.6, 1.02, 25.86], [10.37, 0.01, 26.05], [-1.59, 4.88, 26.06], [3.54, 4.87, 26.08], [5.06, 0.08, 25.73], [6.68, 1.09, 26.04], [5.29, 8.68, 26.18], [2.52, 3.4, 26.67], [-0.53, 6.29, 26.66], [-0.54, 3.57, 26.79], [2.51, 6.23, 26.64], [-2.66, 8.43, 27.1], [4.39, 1.07, 27.13], [6.08, 6.59, 27.11], [6.19, 3.24, 27.05], [2.86, 1.75, 26.78], [-1.39, 7.7, 26.22], [4.78, 4.81, 27.5], [7.48, 5.01, 27.36], [9.79, 0.84, 27.63], [7.76, 0.12, 27.72], [9.45, 2.52, 28.1], [7.71, 2.2, 28.46], [1.89, 9.45, 45.09], [2.12, 1.95, 45.1], [-1.46, 8.15, 44.96], [-3.19, 9.37, 42.07], [0.29, 6.91, 42.07], [0.28, 3.25, 42.19], [2.01, 9.36, 39.11], [2.01, 2.03, 39.11], [-1.45, 8.14, 39.11], [-3.18, 9.36, 36.11], [0.28, 6.92, 36.11], [0.28, 3.25, 36.11], [2.01, 9.08, 32.95], [2.13, 1.92, 33.27], [-1.38, 8.14, 33.14], [-2.46, 9.19, 29.73], [1.02, 6.1, 28.79], [0.52, 2.94, 30.29], [-1.57, 4.56, 45.09], [5.57, 6.84, 45.1], [5.46, 3.25, 44.96], [3.73, 4.48, 42.07], [7.21, 2.02, 42.07], [3.73, 8.14, 42.19], [-1.45, 4.47, 39.11], [5.47, 6.92, 39.11], [5.47, 3.25, 39.11], [3.74, 4.47, 36.11], [7.2, 2.03, 36.11], [3.74, 8.14, 36.11], [-1.29, 4.61, 33.03], [5.65, 6.83, 33.17], [5.49, 3.2, 33.18], [3.88, 4.28, 29.98], [7.81, 1.6, 31.16], [4.36, 7.91, 29.99]], "largest_force_eV_per_A": 0.026}, "notes_on_the_results": {"warnings": ["Y₃Al₅O₁₂'s bare levels, and so the dipole, are those of its partly filled plane, and may be far from a real surface's. So may the line-up, where the crystals hardly bond.", "The joined cell has rearranged, moving an atom of Rb in Rb₂Te by 1.7 Å, and another search could end elsewhere.", "Alone, the slab of Y₃Al₅O₁₂ has rearranged, moving an atom of O by 2.8 Å. Its bare levels are that slab's, and the work is measured against it.", "The method joins the film to the table's slab again only where under 0.5 J/m² of work is left, so this joined cell is the search's own, and may not be the lowest. A lower one would have a higher work, and could have another line-up and dipole.", "The comparison with measurements had each search's own bare slabs and joined cell, so it doesn't test a work that is found this way."]}, "run_times": ["structure search with the learned potential PET-MAD and D3 (236 atoms): 623 s on 16 vCPUs (Intel Xeon).", "r²SCAN+rVV10 potentials and edges of a bulk crystal in our DFT code, 2 runs (3 to 80 atoms): 4 to 13 s each on 16 vCPUs (AMD EPYC).", "HSE06 band edges of a bulk crystal in our DFT code (80 atoms): 28 s on 60 vCPUs (AMD EPYC).", "HSE06 band edges of a bulk crystal in our DFT code (3 atoms): 5 s on 16 vCPUs (AMD EPYC).", "r²SCAN+rVV10 relaxation of a slab in our DFT code, 3 runs (36 to 236 atoms): 25 to 338 s each on 16 vCPUs (Intel Xeon).", "r²SCAN+rVV10 single point of a slab in our DFT code, 3 runs (36 to 236 atoms): 27 to 324 s each on 16 vCPUs (Intel Xeon).", "r²SCAN+rVV10 single point of the table's slab in our DFT code (200 atoms): 101 s on 16 vCPUs (AMD EPYC).", "HSE06 band edges of Y₃Al₅O₁₂, at listed points and over the zone, in our DFT code (80 atoms): 61 s on 16 vCPUs (AMD EPYC).", "HSE06 band edges of Rb₂Te, at listed points and over the zone, in our DFT code (3 atoms): 14 s on 16 vCPUs (AMD EPYC)."]}